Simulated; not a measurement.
{"material": "P6₃/mmc Nb₂AlC(0001) on P4/nmm SnO(001)", "family": "metals on semiconductors and insulators", "design": {"substrate": "SnO", "film": "Nb2AlC", "fit": 1}, "method": "One abrupt interface between two stoichiometric slabs in vacuum, at 0 K, with the film strained to the substrate. Indices are on the axes of each space group's standard setting. Each crystal was relaxed beforehand in r²SCAN+rVV10 in VASP. The learned potential PET-MAD ranked its faces and endings, and with D3 chose the arrangement, and but for magnetic metals and some other magnets set the film's thinning and inner displacements and each slab's far face, which DFT holds as they are. r²SCAN+rVV10 in our DFT code (PAW, 480 eV, dipole correction) relaxed up to 6 Å on each side of the interface, and the same atoms of each slab alone, for up to three pairs of endings. The values are those of the pair with the highest work of separation less the cost of its two cuts, which is the potential's less what the bare slabs gain in DFT. Band edges are those of the unstrained bulk crystals in HSE06, plus any spin–orbit shift from r²SCAN in VASP, lined up by the atoms' potentials in each slab's middle, and followed to the interface along any field there.", "check_against_measurements": {"summary": "The barriers were compared with published measurements on 249 pairs, whatever face was measured and with a pair's two barriers related by its measured gap, and were 0.45 eV off for electrons and 0.53 for holes (root mean square), with the largest misses on wide gaps. Their differences between two substrates under one metal beat predicting none, though for electrons only narrowly without the gaps of over 5 eV, but those between two metals on one substrate didn't: they were 0.44 eV off against 0.38, though 70% of those measured at 0.2 eV or more had the right sign. The works were compared with those of 62 pairs, mostly from liquid drops on ceramics or glass and then raised by 28% (the median by which the solid metals' calculated surface energies exceed their liquids' measured surface tensions), and were 0.76 J/m² too high on average, most of all on nitrides, SiC and diamond, and their differences were worse than predicting none (1.04 against 0.54 J/m²). The dipole is unchecked. Where two metals' barriers were calculated to differ by 0.65 eV or more, the measured difference was typically a third of that, so a ranking of metals is the calculation's, and may not hold in real contacts. The 25 electron barriers that were calculated at 0.6 eV or less, with 1.5 eV or more for holes, were 0.5 eV too low on average. About a fifth of the library was added after this comparison: most of its magnets, ordered alloys and semimetals, every crystal of over 24 atoms, and those with Pr, Nd or a noble gas. Eleven electron barriers with those metals, seven of them Cr's, were then 0.77 eV off, or 0.43 without Cr on BN, which was 2.2 eV too low. Three more were stopped unfinished.", "properties": {"electron barrier": {"bar": "missed, with an error in a change of substrate of 0.63 eV, against a bar of 0.40 and 1.31 for predicting no change", "least_change_taken_as_resolved": "0.65 eV"}, "hole barrier": {"bar": "missed, with an error in a change of substrate of 0.80 eV, against a bar of 0.40 and 1.71 for predicting no change", "least_change_taken_as_resolved": "0.8 eV"}}, "failed": {"a barrier's change between two metals on one substrate": "an error of 0.44 eV, against a bar of 0.40 and 0.38 for predicting no change", "work of separation": "an error in a change of 1.04 J/m², against a bar of 0.45 and 0.54 for predicting no change"}}, "known_limit": "Against measurements of liquid metals on crystals with a gap, this method's works of separation did worse than predicting no change. They are those of ideal, clean faces, and can be many times the measured ones, above all on diamond, SiC and nitrides.", "warnings": ["Nothing tests how far the two crystals would react in time, or whether this interface could be grown. Other faces, endings or oxygen contents can give very different values."], "caution": "Some of these results are doubtful; see the notes after them.", "substrate": {"formula": "SnO", "space_group": "P4/nmm", "lattice_lengths_A": [3.797, 3.797, 4.771], "face": "(001)", "cells_in_the_ending": 1, "outer_planes_before_relaxing": "Sn, O₂ at 1.2 Å, Sn at 2.3 Å", "on_the_relaxed_bare_face": "each element's outermost atom lies at a depth of 0.0 Å for Sn and 1.2 Å for O", "hse06_gap_eV": 0.24, "r2scan_rvv10_gap_without_spin_orbit_coupling_eV": -0.01, "spin_orbit_coupling_included": true, "bare_ionisation_energy_eV": 4.37, "bare_electron_affinity_eV": 4.13}, "film": {"formula": "Nb2AlC", "space_group": "P6_3/mmc", "lattice_lengths_A": [3.097, 3.097, 13.922], "face": "(0001)", "cells_in_the_ending": 1, "outer_planes_before_relaxing": "Nb, C at 1.3 Å, Nb at 2.5 Å", "on_the_relaxed_bare_face": "each element's outermost atom lies at a depth of 0.0 Å for Nb, 1.1 Å for C and 4.6 Å for Al", "note": "The lattice lengths are the unstrained crystal's, and the bare levels the strained film's.", "bare_work_function_eV": 4.74}, "fit": "5 cells of Nb₂AlC(0001) on 3 of SnO(001), with [1-100] along [110], in 43.3 Å² and 100 atoms; the film is strained by +4.0% and +0.1% in the plane and −1.8% along its normal", "values": {"electron_barrier_eV": -0.01, "hole_barrier_eV": 0.25, "work_of_separation_J_per_m2": 1.87, "shortest_distance_across_A": 2.78, "interface_dipole_eV": 0.62}, "standard_errors": {"electron_barrier_eV": 0.2, "hole_barrier_eV": 0.2, "interface_dipole_eV": 0.2}, "definitions": {"electron_barrier_eV": "The substrate's conduction edge less the Fermi level.", "hole_barrier_eV": "The Fermi level less the substrate's valence edge.", "work_of_separation_J_per_m2": "The energy to part the interface into two relaxed slabs, with the film still strained.", "shortest_distance_across_A": "The shortest distance between an atom of the substrate and one of the film.", "interface_dipole_eV": "How far joining raises the film's levels against the substrate's, from where a common vacuum level puts them.", "standard_errors": "Rough allowances for tied endings, a field in a slab, charge in r²SCAN's bands or a semimetal's gap on the k-mesh. They aren't statistical, and leave out the method's own error."}, "search": ["the learned potential PET-MAD, with D3's dispersion, relaxed 32 placings of 2 pairs of endings, and has a work of separation of 1.99 J/m² for this one", "SnO ends, before relaxing and in one cell of its face, in Sn, O₂ at 1.2 Å, Sn at 2.3 Å", "Nb₂AlC ends, before relaxing and in one cell of its face, in Nb, C at 1.3 Å, Nb at 2.5 Å"], "other_endings": ["in the same DFT with Nb₂AlC ending in Al, Nb at 2.2 Å, which ranks 0.77 J/m² behind: electron barrier 0.16 eV, hole barrier 0.08 eV, dipole −0.13 eV and work of separation 1.13 J/m², with a bare work function of 4.16 eV for Nb₂AlC and Al–Sn nearest across (its joined cell's furthest atom, of Sn, moved 0.86 Å; less sure, for charge in r²SCAN's own bands and the start of a reaction or of mixing)"], "bonding": "shortest distance across 2.78 Å (Nb–Sn, the film's atom first); contacts within 1.17 times their covalent radii and 0.7 Å of both atoms' shortest: Nb–Sn 16.2 per nm² at 2.78–3.31 Å", "structure": {"cell_A": [[3.797, 3.797, 0.0], [-7.594, 3.797, 0.0], [0.0, 0.0, 50.4]], "symbols": "Sn O O Sn Sn O O Sn Sn O O Sn Sn O O Sn Sn O O Sn Sn O O Sn Sn O O Sn Sn O O Sn Sn O O Sn Sn O O Sn Sn O O Sn Sn O O Sn Sn O O Sn Sn O O Sn Sn O O Sn Al Nb C Nb Al Nb C Nb Al Nb C Nb Al Nb C Nb Al Nb C Nb Al Nb C Nb Al Nb C Nb Al Nb C Nb Al Nb C Nb Al Nb C Nb", "substrate_atoms": 60, "positions_from_the_learned_potential_A": [[-3.8, 5.7, 7.43], [-3.8, 3.8, 8.59], [-1.9, 5.7, 8.59], [-1.9, 3.8, 9.74], [-3.8, 5.7, 12.33], [-3.8, 3.8, 13.49], [-1.9, 5.7, 13.49], [-1.9, 3.8, 14.64], [-3.8, 5.7, 17.1], [-3.8, 3.8, 18.26], [-1.9, 5.7, 18.26], [-1.9, 3.8, 19.41], [-3.8, 5.7, 21.88], [-3.8, 3.8, 23.03], [-1.9, 5.7, 23.03], [-1.9, 3.8, 24.18], [-3.75, 5.77, 26.85], [-3.8, 3.78, 27.87], [-1.9, 5.68, 28.01], [-2.0, 3.72, 29.15], [-0.0, 1.9, 7.43], [-0.01, 0.0, 8.59], [1.89, 1.9, 8.59], [-5.7, 3.8, 9.74], [-0.0, 1.9, 12.33], [0.0, 0.0, 13.49], [1.9, 1.9, 13.49], [-5.7, 3.8, 14.64], [-0.0, 1.9, 17.1], [0.0, 0.0, 18.26], [1.9, 1.9, 18.26], [-5.7, 3.8, 19.41], [-0.0, 1.9, 21.88], [0.0, 0.0, 23.03], [1.9, 1.9, 23.03], [-5.7, 3.8, 24.18], [0.02, 1.89, 26.89], [-7.51, 3.85, 28.07], [-5.62, 5.75, 28.03], [-5.57, 3.84, 29.14], [-3.8, 1.9, 7.43], [-0.01, 3.8, 8.59], [-1.9, 1.9, 8.59], [1.89, 3.8, 9.74], [-3.8, 1.9, 12.33], [-0.0, 3.8, 13.49], [-1.9, 1.9, 13.49], [1.9, 3.8, 14.64], [-3.8, 1.9, 17.1], [-0.0, 3.8, 18.26], [-1.9, 1.9, 18.26], [1.9, 3.8, 19.41], [-3.8, 1.9, 21.88], [-0.0, 3.8, 23.03], [-1.9, 1.9, 23.03], [1.9, 3.8, 24.18], [-0.05, 5.61, 26.82], [-0.05, 3.74, 28.06], [-1.96, 1.85, 27.98], [1.89, 3.82, 29.18], [-5.05, 2.59, 42.97], [-3.02, 6.9, 40.79], [-2.52, 5.13, 39.58], [-5.04, 2.6, 38.36], [-3.01, 6.92, 36.16], [-5.03, 2.59, 33.95], [-2.51, 5.12, 32.72], [-3.05, 6.92, 31.59], [0.26, 1.07, 42.97], [-1.51, 1.58, 40.79], [2.8, 3.61, 39.58], [0.28, 1.08, 38.36], [-1.49, 1.6, 36.16], [0.26, 1.09, 33.96], [2.78, 3.61, 32.77], [-1.51, 1.58, 31.56], [-4.29, 5.62, 42.97], [1.53, 2.34, 40.79], [-5.55, 4.37, 39.58], [-4.28, 5.64, 38.36], [1.55, 2.36, 36.16], [-4.28, 5.62, 33.96], [-5.55, 4.35, 32.77], [1.55, 2.31, 31.58], [-2.02, 3.35, 42.97], [-3.78, 3.86, 40.79], [-3.27, 2.09, 39.58], [-2.0, 3.36, 38.36], [-3.77, 3.88, 36.16], [-2.0, 3.37, 33.96], [-3.27, 2.11, 32.73], [-3.8, 3.86, 31.5], [1.02, 4.11, 42.97], [-0.75, 4.62, 40.79], [-0.24, 2.85, 39.58], [1.04, 4.12, 38.36], [-0.73, 4.64, 36.16], [1.03, 4.13, 33.96], [-0.23, 2.85, 32.73], [-0.74, 4.61, 31.57]], "relaxed_positions_A": [[-3.8, 5.7, 7.43], [-3.8, 3.8, 8.59], [-1.9, 5.7, 8.59], [-1.9, 3.8, 9.74], [-3.8, 5.7, 12.33], [-3.8, 3.8, 13.49], [-1.9, 5.7, 13.49], [-1.9, 3.8, 14.64], [-3.8, 5.7, 17.1], [-3.8, 3.8, 18.26], [-1.9, 5.7, 18.26], [-1.9, 3.8, 19.41], [-3.8, 5.7, 21.88], [-3.8, 3.8, 23.03], [-1.9, 5.7, 23.03], [-1.9, 3.8, 24.18], [-3.84, 5.59, 26.67], [-3.71, 3.85, 28.06], [-1.84, 5.75, 27.74], [-1.77, 3.87, 29.03], [-0.0, 1.9, 7.43], [-0.01, 0.0, 8.59], [1.89, 1.9, 8.59], [-5.7, 3.8, 9.74], [0.0, 1.9, 12.33], [0.0, 0.0, 13.49], [1.9, 1.9, 13.49], [-5.7, 3.8, 14.64], [0.0, 1.9, 17.1], [0.0, 0.0, 18.26], [1.9, 1.9, 18.26], [-5.7, 3.8, 19.41], [0.0, 1.9, 21.88], [0.0, 0.0, 23.03], [1.9, 1.9, 23.03], [-5.7, 3.8, 24.18], [-0.07, 1.81, 26.66], [-7.82, 3.65, 27.72], [-5.81, 5.43, 27.71], [-5.77, 3.73, 28.98], [-3.8, 1.9, 7.43], [-0.01, 3.8, 8.59], [-1.9, 1.9, 8.59], [1.89, 3.8, 9.74], [-3.8, 1.9, 12.33], [0.0, 3.8, 13.49], [-1.9, 1.9, 13.49], [1.9, 3.8, 14.64], [-3.8, 1.9, 17.1], [0.0, 3.8, 18.26], [-1.9, 1.9, 18.26], [1.9, 3.8, 19.41], [-3.8, 1.9, 21.88], [0.0, 3.8, 23.03], [-1.9, 1.9, 23.03], [1.9, 3.8, 24.18], [0.09, 5.76, 26.75], [0.1, 3.82, 27.73], [-1.81, 1.94, 28.05], [1.86, 3.68, 28.98], [-4.99, 2.87, 42.97], [-2.97, 7.18, 40.79], [-2.46, 5.41, 39.58], [-4.98, 2.89, 38.36], [-2.95, 7.2, 36.16], [-4.99, 2.87, 33.95], [-2.47, 5.4, 32.71], [-2.98, 7.16, 31.54], [0.32, 1.35, 42.97], [-1.45, 1.87, 40.79], [2.86, 3.9, 39.58], [0.33, 1.37, 38.36], [-1.43, 1.89, 36.16], [0.32, 1.35, 33.94], [2.84, 3.9, 32.71], [-1.47, 1.87, 31.54], [-4.23, 5.91, 42.97], [1.59, 2.63, 40.79], [-5.49, 4.65, 39.58], [-4.22, 5.93, 38.36], [1.61, 2.64, 36.16], [-4.24, 5.91, 33.94], [-5.49, 4.63, 32.71], [1.58, 2.61, 31.53], [-1.96, 3.63, 42.97], [-3.73, 4.14, 40.79], [-3.22, 2.38, 39.58], [-1.94, 3.65, 38.36], [-3.71, 4.16, 36.16], [-1.96, 3.64, 33.95], [-3.22, 2.36, 32.71], [-3.72, 4.12, 31.54], [1.08, 4.39, 42.97], [-0.69, 4.9, 40.79], [-0.18, 3.14, 39.58], [1.09, 4.41, 38.36], [-0.67, 4.92, 36.16], [1.08, 4.4, 33.94], [-0.19, 3.13, 32.7], [-0.71, 4.88, 31.52]], "largest_force_eV_per_A": 0.054}, "notes_on_the_results": {"warnings": ["r²SCAN all but closes SnO's gap, so its edges are less sure.", "The Fermi level has reached r²SCAN's own conduction band, whose carriers hold it back, so the barriers are less sure. The edges are read just behind the relaxed atoms.", "A negative barrier's size isn't reliable, since the edges were corrected after the charge had settled, and the k-mesh misses the band's extremum. It means that there is little or no barrier, and that the other is about the gap."]}, "run_times": ["structure search with the learned potential PET-MAD and D3 (100 atoms): 237 s on 16 vCPUs (AMD EPYC).", "r²SCAN+rVV10 potentials and edges of a bulk crystal in our DFT code (4 atoms): 7 s on 16 vCPUs (Intel Xeon).", "HSE06 band edges of a bulk crystal in our DFT code (4 atoms): 8 s on 16 vCPUs (AMD EPYC).", "r²SCAN+rVV10 relaxation of a slab in our DFT code, 6 runs (40 to 100 atoms): 44 to 632 s each on 16 vCPUs (AMD EPYC, Intel Xeon).", "r²SCAN+rVV10 single point of a slab in our DFT code, 5 runs (40 to 100 atoms): 38 to 240 s each on 16 vCPUs (AMD EPYC, Intel Xeon)."]}